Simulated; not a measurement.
{"reaction": "RhH(CO)3 + N2O → RhH(O)(CO)3 + N2", "what": "Oxidation in the gas: N2O gives its O to the metal.", "about": "One reaction of two uncharged molecules in the gas. The first is a precursor for atomic layer or chemical vapour deposition, a fragment of one or the product of its earlier exchanges, and the other a co-reactant, etchant, by-product or radical that it may meet. Such reactions run where doses overlap, and are only analogues of those on a surface. The reaction was listed by rule, so the same pair may react faster in another way, and its molecules may never have been made. Each is taken as a monomer, though some, such as BH3 and many of Al's, dimerise. Formulas show which atoms are joined, and no multiple bonds.", "method": {"program": "PySCF 2.15.1, in Gaussian basis sets with density fitting. Elements beyond Kr have scalar-relativistic core potentials, and lighter ones no relativity.", "search": "The learned potential OrbMol-v2 searched each molecule's shapes, conformers and spins. It sought the path from random guesses with the bonds half made, and by drawing the free molecules together, and followed each saddle down on both sides. Isomers of one complex are taken to interconvert freely.", "structures": "The lowest few forms of each molecule and the lowest path's saddles were relaxed in ωB97X-D3(BJ), in def2-TZVP with def2-SVP on C and H. So were that path's intermediates, and the reactants' complex and the deepest one where the potential binds them by over 34 kJ/mol, in one whole spin. That functional also gave the harmonic vibrations (by finite differences), the dipoles, the Mayer bond orders and the Hirshfeld charges, whose free atoms are spherical, spin-restricted Hartree–Fock ones.", "energies": "Single points on those structures in def2-TZVPD, with no counterpoise correction. ωB97M-V is the main method, and each molecule has the spin that is lowest in it. Open shells are unrestricted, and so is a singlet saddle, pair's complex or molecule with a partly filled d shell, where ωB97X-D3(BJ) finds that lower. Those states were tested for stability only in that functional, from which the others start. The d⁰ molecules of Cr, Ru and Os were tested too, unless a doubt says otherwise, but are taken as open shells only where all four functionals prefer that by 8 kJ/mol or more, since exact exchange favours it. Other singlet molecules are restricted and untested. r²SCAN has no exact exchange, and usually puts barriers too low. Spin–orbit coupling is left out, but for the levels of free O, OH and halogen atoms, which are from separate first-order PBE0 runs in our DFT code.", "CCSD(T)": "On restricted Hartree–Fock orbitals with a frozen core, in def2-TZVPP, plus MP2's change on going to def2-QZVPP. It isn't extrapolated to a complete basis. Transition metals' outer s and p shells, and the d shells of Ga to Br and In to I, are correlated in these valence bases with no counterpoise correction, which overbinds their saddles and complexes (by up to 26 kJ/mol, or 39%, in a few tests in MP2).", "thermal_terms": "Ideal gases at 1 bar, of rigid rotors with unscaled harmonic vibrations, each in one conformer. The entropy of modes under about 100 cm⁻¹ is damped by Grimme's formula. All the methods share these terms.", "rates": "Transition-state theory from the free reactants over each saddle, with Eckart's tunnelling. That is in series with their meeting, as hard spheres 5 Å across, and with the products' parting, by detailed balance with such a meeting (or for a single product, with its falling apart at kT/h). They're forward rates, in the limit of high pressure, with any complex in a steady state. An error of 10 kJ/mol changes one eightfold at 300 °C. The shared entropies' error can be tenfold too, and isn't in the spread."}, "known_errors": ["Against measurements on small molecules, ωB97M-V missed three of our five marks. Its reaction enthalpies are off by 7 kJ/mol on average (8%) in 27 cases with no transition metal, which passed, and by 20 (24%) in 14 with one, which missed. Its 16 rates of abstraction are off threefold on average, which passed. Its 12 other rates are off twentyfold, and their changes between like cases by 106%, which missed. The worst are its only two of transition metals: Ti(NMe2)4 with NH3 is ten million times too slow, for no known reason, and Fe(CO)4 with H2, which changes spin, 20,000 times too fast. Its 20 activation energies are off by 7 kJ/mol (42%), which missed. In that order CCSD(T), which lacks that Ti case, is off by 6%, 16%, elevenfold, eightfold and 21%. Four more cases have no calculated rate. Nearly all the rates are of silanes and germanes, and none is of Mo, W, Ru, Rh or Ir, nor of an exchange between centres, a silylation, an addition to an oxo or a transfer of O.", "In 47 random cases with a rate, most of them small, a separate search from other random starts gave one over ten times higher in 1 (2%), by 300,000 times, and over ten times lower in 2.", "DFT refines only the potential's lowest saddle for a stage, unless that fails. "], "molecules": {"RhH(CO)3": {"spin": "singlet", "charges_e": ["Rh +0.07"], "dipole_D": 0.82, "symmetry_number": 2}, "N2O": {"spin": "singlet", "reacting_bonds": ["N–O 1.18 Å, order 1.74"], "charges_e": ["N +0.22"], "dipole_D": 0.16, "symmetry_number": 1}, "RhH(O)(CO)3": {"spin": "singlet", "other_spins_over_it_kJ_mol": {"triplet": {"ωB97M-V": 42.1, "PW6B95-D3(BJ)": 44.9, "PBE0-D3(BJ)": 40.2, "r²SCAN-D4": 48.5}}, "reacting_bonds": ["Rh–O 1.81 Å, order 1.42"], "charges_e": ["Rh +0.31"], "dipole_D": 3.86, "symmetry_number": 1}, "N2": {"spin": "singlet", "dipole_D": 0.0, "symmetry_number": 2}}, "reaction_enthalpy_at_298_K_kJ_mol": {"ωB97M-V": -1.2, "PW6B95-D3(BJ)": 21.9, "PBE0-D3(BJ)": 38.8, "r²SCAN-D4": 10.7, "CCSD(T)": -35.5, "range": "74.3 kJ/mol, 344% of their mean size", "signs": "differ"}, "of_which_zero_point_kJ_mol": -6.3, "reaction_entropy_at_298_K_J_mol_K": 2.7, "ωB97M-V_reaction_free_energy_at_1_bar_kJ_mol": {"100 °C": -2.0, "200 °C": -2.2, "300 °C": -2.5, "400 °C": -2.7}, "paths": [{"whole_spin": "singlet", "tries": 560, "path": "The lowest found. A lower one may exist.", "stages": [{"saddle_between": "the reactants' complex and the products' complex, by descents in DFT", "imaginary_mode_cm-1": "653i", "enthalpy_over_the_free_reactants_at_298_K_kJ_mol": {"ωB97M-V": 192.6, "PW6B95-D3(BJ)": 200.1, "PBE0-D3(BJ)": 213.7, "r²SCAN-D4": 184.1, "CCSD(T)": 174.6, "range": "39.1 kJ/mol, 20% of their mean size", "signs": "agree"}, "of_which_zero_point_kJ_mol": -8.0, "entropy_at_298_K_J_mol_K": -118.1, "parting": ["N–O 1.68 Å, order 0.49"], "forming": ["Rh–O 2.19 Å, order 0.55"], "charge_on_the_first_reactants_atoms_e": 0.26, "structure_Å": "Rh 0.00 0.00 0.00; C 0.47 -0.95 -1.62; O 0.82 -1.53 -2.53; C -1.75 -0.89 0.37; O -2.70 -1.45 0.62; C 0.16 1.01 1.65; O 0.34 1.56 2.62; H 1.43 0.66 -0.26; N 2.71 -3.36 2.12; N 1.75 -2.89 1.85; O 0.81 -1.71 1.11"}]}], "rates": {"°C": [100, 200, 300, 400], "log10_rate_constant_cm3_per_molecule_and_s": {"ωB97M-V": [-39.5, -33.8, -30.0, -27.4], "PW6B95-D3(BJ)": [-40.6, -34.6, -30.7, -28.0], "PBE0-D3(BJ)": [-42.5, -36.1, -32.0, -29.0], "r²SCAN-D4": [-38.4, -32.9, -29.3, -26.7], "CCSD(T)": [-37.0, -31.8, -28.4, -26.0], "range": [5.5, 4.3, 3.6, 3.0]}, "ωB97M-V_log10_chance_per_collision": [-30.1, -24.4, -20.7, -18.1], "ωB97M-V_limited_at_300_°C_by": "a saddle", "ωB97M-V_tunnelling_factor_at_the_highest_saddle": [1.3, 1.2, 1.1, 1.1]}, "doubts": ["N2O's saddles are easily missed. In 49 such reactions of carbonyls, half as many tries again raised three rates (6%) by two to six powers of ten, so a far faster path may exist.", "Some of these results are doubtful; see the notes after them."], "notes_on_the_results": {"doubts": ["In ωB97X-D3(BJ) RhH(O)(CO)3 has a singlet form at least 275 kJ/mol lower, in which a new H–O bond has formed and a ligand has left the Rh, so it may not last.", "On the potential the singlet saddle's descent towards the products stops in a strained form, about 171 kJ/mol over them. The way between the two wasn't sought, so the barrier may be higher."]}, "run_times": ["search over shapes, conformers and spins, with the learned potential OrbMol-v2, 4 runs (2 to 9 atoms): 12 to 55 s each on 4 vCPUs (AMD EPYC, Intel Xeon).", "ωB97X-D3(BJ) relaxations and vibrations, and single points in four functionals, in PySCF (8 atoms): 1,799 s on 16 vCPUs (Intel Xeon).", "ωB97X-D3(BJ) relaxations and vibrations, and single points in four functionals, in PySCF, 2 runs (2 to 3 atoms): 9 to 39 s each on 4 vCPUs (AMD EPYC).", "ωB97X-D3(BJ) relaxations and vibrations, and single points in four functionals, in PySCF (9 atoms): 3,413 s on 8 vCPUs (AMD EPYC).", "search for a reaction's path, with the learned potential OrbMol-v2, 3 runs (11 atoms): 592 to 676 s each on 16 vCPUs (AMD EPYC, Intel Xeon).", "ωB97X-D3(BJ) saddle search and vibrations, and single points in four functionals, in PySCF (11 atoms): 2,305 s on 8 vCPUs (AMD EPYC).", "CCSD(T) in a triple-zeta basis, and MP2 in that and a quadruple-zeta one, in PySCF (11 atoms): 4,631 s on 32 vCPUs (Intel Xeon).", "CCSD(T) in a triple-zeta basis, and MP2 in that and a quadruple-zeta one, in PySCF, 2 runs (8 to 9 atoms): 923 to 935 s each on 16 vCPUs (AMD EPYC).", "CCSD(T) in a triple-zeta basis, and MP2 in that and a quadruple-zeta one, in PySCF, 2 runs (2 to 3 atoms): 11 to 19 s each on 4 vCPUs (AMD EPYC)."]}